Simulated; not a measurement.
{"material": "P-4m2 Ga₂AsP(100) [zincblende (110)] on P2₁3 RuSi(110)", "family": "junctions of semiconductors and insulators", "design": {"substrate": "RuSi", "film": "Ga2AsP", "fit": 1}, "method": "One abrupt interface between two stoichiometric slabs in vacuum, at 0 K, with the film strained to the substrate. Indices are on the axes of each space group's standard setting. Each crystal was relaxed beforehand in r²SCAN+rVV10 in VASP. The learned potential PET-MAD ranked its faces and endings, and with D3 chose the arrangement, and but for magnetic metals and some other magnets set the film's thinning and inner displacements and each slab's far face, which DFT holds as they are. r²SCAN+rVV10 in our DFT code (PAW, 480 eV, dipole correction) relaxed up to 6 Å on each side of the interface, and the same atoms of each slab alone, for up to three pairs of endings. The values are those of the pair with the highest work of separation less the cost of its two cuts, which is the potential's less what the bare slabs gain in DFT. Band edges are those of the unstrained bulk crystals in HSE06, plus any spin–orbit shift from r²SCAN in VASP, lined up by the atoms' potentials in each slab's middle, and followed to the interface along any field there.", "check_against_measurements": {"summary": "The valence offsets were compared with published measurements on 103 pairs, whatever face was measured, and the conduction offsets on 40, many of them derived from measured gaps. They were 0.91 and 0.93 eV off (root mean square). Half of the valence offsets were within 0.38 eV, but 19 missed by over 1 eV, and the worst by 3.9 eV. Sorted afterwards, those with a face that is said to be made neutral by a partly filled plane, or with a warning of a field, did no better than predicting no change, and those with a gap of over 6 eV were about 1.2 eV off. The work and the dipole are unchecked. About a fifth of the library was added after this comparison: most of its magnets, ordered alloys and semimetals, every crystal of over 24 atoms, and those with Pr, Nd or a noble gas.", "properties": {"valence offset": {"bar": "missed, with a mean error in a change of 0.92 eV, against a bar of 0.35 and 1.76 for predicting no change", "least_change_taken_as_resolved": "0.95 eV"}, "conduction offset": {"bar": "missed, with a mean error in a change of 0.70 eV, against a bar of 0.35 and 1.42 for predicting no change", "least_change_taken_as_resolved": "0.95 eV"}}}, "warnings": ["Under this face, Ga₂AsP's ordered cell has planes with unlike shares of As and P, where a random alloy's are alike. So its bare levels and the values belong to this ordering and ending, and needn't be the alloy's.", "Ga₂AsP is a small ordered cell, which stands for a crystal whose mixed atoms are usually disordered. Its gap and band edges may differ from a random one's by a few tenths of an eV.", "Nothing tests how far the two crystals would react in time, or whether this interface could be grown. Other faces, endings or oxygen contents can give very different values."], "caution": "Some of these results are doubtful; see the notes after them.", "substrate": {"formula": "RuSi", "space_group": "P2_13", "lattice_lengths_A": [4.701, 4.701, 4.701], "face": "(110)", "cells_in_the_ending": 1, "outer_planes_before_relaxing": "Si, RuSi at 0.6 Å, Ru₂ at 1.4 Å, RuSi at 2.2 Å", "on_the_relaxed_bare_face": "each element's outermost atom lies at a depth of 0.0 Å for Si and 0.5 Å for Ru", "hse06_gap_eV": 0.7, "r2scan_rvv10_gap_without_spin_orbit_coupling_eV": 0.3, "spin_orbit_coupling_included": true, "bare_ionisation_energy_eV": 5.52, "bare_electron_affinity_eV": 4.82}, "film": {"formula": "Ga2AsP", "space_group": "P-4m2", "lattice_lengths_A": [3.912, 3.912, 5.561], "face": "(100)", "cells_in_the_ending": 1, "outer_planes_before_relaxing": "GaP, GaAs at 2.0 Å", "on_the_relaxed_bare_face": "each element's outermost atom lies at a depth of 0.0 Å for P, 0.6 Å for Ga and 2.2 Å for As", "note": "The lattice lengths are the unstrained crystal's, and the bare levels the strained film's.", "hse06_gap_eV": 1.76, "r2scan_rvv10_gap_without_spin_orbit_coupling_eV": 1.45, "spin_orbit_coupling_included": true, "bare_ionisation_energy_eV": 5.33, "bare_electron_affinity_eV": 3.57}, "fit": "3 cells of Ga₂AsP(100) on 2 of RuSi(110), with [011] along [1-10], in 62.5 Å² and 184 atoms; the film is strained by −1.9% and −2.4% in the plane and +1.4% along its normal", "values": {"valence_offset_eV": -0.66, "conduction_offset_eV": 0.4, "work_of_separation_J_per_m2": 1.93, "shortest_distance_across_A": 2.28, "interface_dipole_eV": -0.85, "alignment": "straddling (type I), with the lower conduction edge in RuSi and the higher valence edge in RuSi"}, "standard_errors": {}, "definitions": {"valence_offset_eV": "The film's valence edge less the substrate's.", "conduction_offset_eV": "The film's conduction edge less the substrate's.", "work_of_separation_J_per_m2": "The energy to part the interface into two relaxed slabs, with the film still strained.", "shortest_distance_across_A": "The shortest distance between an atom of the substrate and one of the film.", "interface_dipole_eV": "How far joining raises the film's levels against the substrate's, from where a common vacuum level puts them."}, "search": ["the learned potential PET-MAD, with D3's dispersion, relaxed 64 placings of 2 pairs of endings, and has a work of separation of 2.11 J/m² for this one", "RuSi ends, before relaxing and in one cell of its face, in Si, RuSi at 0.6 Å, Ru₂ at 1.4 Å, RuSi at 2.2 Å", "Ga₂AsP ends, before relaxing and in one cell of its face, in GaP, GaAs at 2.0 Å", "Ga₂AsP's indices are on its ordered cell's axes, and its (100) is the (110) face of its parent zincblende"], "other_endings": ["in the same DFT with Ga₂AsP ending in GaAs, GaP at 2.0 Å, which ranks 0.19 J/m² behind: valence offset −0.49 eV, conduction offset +0.58 eV, dipole −0.67 eV and work of separation 1.74 J/m², with a bare ionisation energy of 5.33 eV for Ga₂AsP and As–Si nearest across (its joined cell's furthest atom, of As, moved 1.66 Å; less sure, for next to no gap in the joined cell, states deep in a bare slab's gap and a rearranged joined cell)"], "bonding": "shortest distance across 2.28 Å (P–Si, the film's atom first); contacts within 1.17 times their covalent radii and 0.7 Å of both atoms' shortest: P–Si 6.4 per nm² at 2.28–2.49 Å, Ga–Si 3.2 per nm² at 2.36–2.66 Å, P–Ru 6.4 per nm² at 2.40–2.78 Å, Ga–Ru 11.2 per nm² at 2.48–2.95 Å", "structure": {"cell_A": [[0.0, 6.648, 0.0], [-9.402, 0.0, 0.0], [0.0, 0.0, 60.48]], "symbols": "Si Ru Si Ru Ru Ru Si Si Si Ru Si Ru Ru Ru Si Si Si Ru Si Ru Ru Ru Si Si Si Ru Si Ru Ru Ru Si Si Si Ru Si Ru Ru Ru Si Si Si Ru Si Ru Ru Ru Si Si Si Ru Si Ru Ru Ru Si Si Si Ru Si Ru Ru Ru Si Si Si Ru Si Ru Ru Ru Si Si Si Ru Si Ru Ru Ru Si Si Si Ru Si Ru Ru Ru Si Si Si Ru Si Ru Ru Ru Si Si Si Ru Si Ru Ru Ru Si Si Si Ru Si Ru Ru Ru Si Si Ga As Ga P Ga As Ga P Ga As Ga P Ga As Ga P Ga As Ga P Ga As Ga P Ga As Ga P Ga As Ga P Ga As Ga P Ga As Ga P Ga As Ga P Ga As Ga P Ga As Ga P Ga As Ga P Ga As Ga P Ga As Ga P Ga As Ga P Ga As Ga P", "substrate_atoms": 112, "positions_from_the_learned_potential_A": [[-1.86, 3.23, 7.32], [-4.18, 2.63, 7.84], [-2.81, 0.64, 7.99], [-0.48, 0.1, 8.59], [-2.8, 5.0, 8.71], [-1.78, 2.42, 9.53], [-0.39, 4.45, 9.25], [-4.26, 1.73, 10.05], [-1.91, 6.61, 10.5], [-4.16, 5.86, 11.1], [-2.75, 3.95, 11.1], [-0.56, 3.34, 11.91], [-2.9, 1.66, 11.99], [-1.79, 5.78, 12.76], [-0.41, 1.08, 12.76], [-4.29, 4.99, 13.34], [-1.94, 3.32, 13.84], [-4.14, 2.53, 14.42], [-2.76, 0.58, 14.42], [-0.56, 0.0, 15.22], [-2.92, 4.99, 15.28], [-1.79, 2.46, 16.08], [-0.41, 4.4, 16.08], [-4.29, 1.66, 16.67], [-1.94, 0.0, 17.16], [-4.14, 5.85, 17.74], [-2.76, 3.91, 17.74], [-0.56, 3.32, 18.54], [-2.92, 1.66, 18.61], [-1.79, 5.78, 19.41], [-0.41, 1.08, 19.41], [-4.29, 4.99, 19.99], [-1.94, 3.32, 20.48], [-4.14, 2.53, 21.07], [-2.76, 0.58, 21.07], [-0.56, 0.0, 21.87], [-2.92, 4.99, 21.93], [-1.79, 2.46, 22.73], [-0.41, 4.4, 22.73], [-4.29, 1.66, 23.31], [-1.94, 0.0, 23.81], [-4.14, 5.85, 24.39], [-2.76, 3.91, 24.39], [-0.56, 3.33, 25.15], [-2.9, 1.65, 25.25], [-1.83, 5.72, 26.05], [-0.42, 1.05, 26.04], [-4.21, 5.03, 26.69], [-1.91, 3.37, 27.12], [-4.1, 2.62, 27.69], [-2.74, 0.58, 27.66], [-0.43, 0.09, 28.38], [-2.8, 5.03, 28.87], [-1.74, 2.3, 29.38], [-0.47, 4.4, 29.22], [-4.2, 1.64, 29.83], [-6.56, 3.23, 7.32], [-8.88, 2.63, 7.84], [-7.51, 0.64, 7.99], [-5.18, 0.1, 8.59], [-7.5, 5.0, 8.71], [-6.48, 2.42, 9.53], [-5.09, 4.45, 9.25], [-8.96, 1.73, 10.05], [-6.61, 6.61, 10.5], [-8.86, 5.86, 11.1], [-7.45, 3.95, 11.1], [-5.26, 3.34, 11.91], [-7.6, 1.66, 11.99], [-6.49, 5.78, 12.76], [-5.11, 1.08, 12.76], [-8.99, 4.99, 13.34], [-6.64, 3.32, 13.84], [-8.84, 2.53, 14.42], [-7.46, 0.58, 14.42], [-5.27, 0.0, 15.22], [-7.62, 4.99, 15.28], [-6.49, 2.46, 16.08], [-5.11, 4.4, 16.08], [-8.99, 1.66, 16.67], [-6.64, 0.0, 17.16], [-8.84, 5.85, 17.74], [-7.46, 3.91, 17.74], [-5.27, 3.32, 18.54], [-7.62, 1.66, 18.61], [-6.49, 5.78, 19.41], [-5.11, 1.08, 19.41], [-8.99, 4.99, 19.99], [-6.64, 3.32, 20.48], [-8.84, 2.53, 21.07], [-7.46, 0.58, 21.07], [-5.27, 0.0, 21.87], [-7.62, 4.99, 21.93], [-6.49, 2.46, 22.73], [-5.11, 4.4, 22.73], [-8.99, 1.66, 23.31], [-6.64, 0.0, 23.81], [-8.84, 5.85, 24.39], [-7.46, 3.91, 24.39], [-5.24, 3.34, 25.17], [-7.61, 1.66, 25.23], [-6.49, 5.77, 26.04], [-5.11, 1.09, 26.04], [-8.96, 5.06, 26.66], [-6.59, 3.36, 27.08], [-8.81, 2.66, 27.58], [-7.48, 0.57, 27.71], [-5.19, 0.01, 28.42], [-7.56, 4.95, 28.66], [-6.52, 2.36, 29.3], [-5.16, 4.41, 29.2], [-8.74, 2.0, 29.73], [-0.28, 3.94, 52.4], [-8.8, 1.86, 53.16], [-0.09, 0.89, 51.0], [-8.7, 5.34, 50.83], [-0.05, 4.27, 48.86], [-8.71, 1.99, 48.93], [-0.08, 0.89, 46.91], [-8.69, 5.34, 46.91], [-0.03, 4.3, 44.93], [-8.69, 2.02, 44.93], [-0.08, 0.89, 42.95], [-8.69, 5.34, 42.95], [-0.03, 4.3, 40.96], [-8.69, 2.02, 40.96], [-0.08, 0.89, 38.98], [-8.69, 5.34, 38.98], [-0.03, 4.3, 37.0], [-8.69, 2.02, 37.0], [-0.11, 0.89, 35.04], [-8.66, 5.35, 35.03], [-9.29, 4.26, 33.05], [-8.7, 1.95, 33.05], [-0.52, 0.67, 31.32], [-8.67, 5.32, 31.0], [-6.55, 1.73, 52.4], [-5.67, 6.29, 53.16], [-6.35, 5.33, 51.0], [-5.56, 3.12, 50.83], [-6.31, 2.06, 48.86], [-5.58, 6.42, 48.93], [-6.35, 5.33, 46.91], [-5.55, 3.13, 46.91], [-6.3, 2.08, 44.93], [-5.56, 6.46, 44.93], [-6.35, 5.33, 42.95], [-5.55, 3.13, 42.95], [-6.3, 2.08, 40.96], [-5.56, 6.46, 40.96], [-6.35, 5.33, 38.98], [-5.55, 3.13, 38.98], [-6.3, 2.08, 37.0], [-5.56, 6.46, 37.0], [-6.34, 5.36, 34.97], [-5.56, 3.16, 35.06], [-6.25, 2.01, 33.16], [-5.63, 6.37, 32.85], [-6.6, 6.64, 30.51], [-5.31, 3.07, 31.26], [-3.41, 6.16, 52.4], [-2.53, 4.08, 53.16], [-3.22, 3.11, 51.0], [-2.43, 0.9, 50.83], [-3.18, 6.49, 48.86], [-2.44, 4.2, 48.93], [-3.21, 3.11, 46.91], [-2.42, 0.91, 46.91], [-3.17, 6.52, 44.93], [-2.42, 4.24, 44.93], [-3.21, 3.11, 42.95], [-2.42, 0.91, 42.95], [-3.17, 6.52, 40.96], [-2.42, 4.24, 40.96], [-3.21, 3.11, 38.98], [-2.42, 0.91, 38.98], [-3.17, 6.52, 37.0], [-2.42, 4.24, 37.0], [-3.22, 3.1, 35.04], [-2.45, 0.91, 34.97], [-3.23, 6.5, 32.97], [-2.3, 4.3, 33.17], [-2.95, 3.69, 30.99], [-2.68, 0.14, 30.55]], "relaxed_positions_A": [[-1.86, 3.23, 7.32], [-4.18, 2.63, 7.84], [-2.81, 0.64, 7.99], [-0.48, 0.1, 8.59], [-2.8, 5.0, 8.71], [-1.78, 2.42, 9.53], [-0.39, 4.45, 9.25], [-4.26, 1.73, 10.05], [-1.91, 6.61, 10.5], [-4.16, 5.86, 11.1], [-2.75, 3.95, 11.1], [-0.56, 3.34, 11.91], [-2.9, 1.66, 11.99], [-1.79, 5.78, 12.76], [-0.41, 1.08, 12.76], [-4.29, 4.99, 13.34], [-1.94, 3.32, 13.84], [-4.14, 2.53, 14.42], [-2.76, 0.58, 14.42], [-0.56, 0.0, 15.22], [-2.92, 4.99, 15.28], [-1.79, 2.46, 16.08], [-0.41, 4.4, 16.08], [-4.29, 1.66, 16.67], [-1.94, 0.0, 17.16], [-4.14, 5.85, 17.74], [-2.76, 3.91, 17.74], [-0.56, 3.32, 18.54], [-2.92, 1.66, 18.61], [-1.79, 5.78, 19.41], [-0.41, 1.08, 19.41], [-4.29, 4.99, 19.99], [-1.94, 3.32, 20.48], [-4.14, 2.53, 21.07], [-2.76, 0.58, 21.07], [-0.56, 0.0, 21.87], [-2.92, 4.99, 21.93], [-1.79, 2.46, 22.73], [-0.41, 4.4, 22.73], [-4.29, 1.66, 23.31], [-1.94, 0.0, 23.81], [-4.14, 5.85, 24.39], [-2.76, 3.91, 24.39], [-0.57, 3.34, 25.17], [-2.9, 1.66, 25.26], [-1.83, 5.75, 26.04], [-0.4, 1.07, 26.06], [-4.23, 5.03, 26.69], [-1.94, 3.4, 27.13], [-4.11, 2.6, 27.7], [-2.72, 0.6, 27.7], [-0.43, 0.11, 28.37], [-2.84, 5.09, 28.86], [-1.73, 2.36, 29.34], [-0.47, 4.44, 29.28], [-4.22, 1.62, 29.87], [-6.56, 3.23, 7.32], [-8.88, 2.63, 7.84], [-7.51, 0.64, 7.99], [-5.18, 0.1, 8.59], [-7.5, 5.0, 8.71], [-6.48, 2.42, 9.53], [-5.09, 4.45, 9.25], [-8.96, 1.73, 10.05], [-6.61, 6.61, 10.5], [-8.86, 5.86, 11.1], [-7.45, 3.95, 11.1], [-5.26, 3.34, 11.91], [-7.6, 1.66, 11.99], [-6.49, 5.78, 12.76], [-5.11, 1.08, 12.76], [-8.99, 4.99, 13.34], [-6.64, 3.32, 13.84], [-8.84, 2.53, 14.42], [-7.46, 0.58, 14.42], [-5.27, 0.0, 15.22], [-7.62, 4.99, 15.28], [-6.49, 2.46, 16.08], [-5.11, 4.4, 16.08], [-8.99, 1.66, 16.67], [-6.64, 0.0, 17.16], [-8.84, 5.85, 17.74], [-7.46, 3.91, 17.74], [-5.27, 3.32, 18.54], [-7.62, 1.66, 18.61], [-6.49, 5.78, 19.41], [-5.11, 1.08, 19.41], [-8.99, 4.99, 19.99], [-6.64, 3.32, 20.48], [-8.84, 2.53, 21.07], [-7.46, 0.58, 21.07], [-5.27, 0.0, 21.87], [-7.62, 4.99, 21.93], [-6.49, 2.46, 22.73], [-5.11, 4.4, 22.73], [-8.99, 1.66, 23.31], [-6.64, 0.0, 23.81], [-8.84, 5.85, 24.39], [-7.46, 3.91, 24.39], [-5.25, 3.33, 25.18], [-7.61, 1.66, 25.23], [-6.49, 5.77, 26.03], [-5.1, 1.08, 26.06], [-8.98, 5.05, 26.65], [-6.6, 3.38, 27.09], [-8.79, 2.63, 27.59], [-7.48, 0.57, 27.7], [-5.23, 0.03, 28.44], [-7.59, 4.97, 28.63], [-6.53, 2.39, 29.33], [-5.19, 4.44, 29.23], [-8.78, 1.97, 29.76], [-0.33, 3.89, 52.44], [-8.85, 1.81, 53.2], [-0.14, 0.84, 51.04], [-8.75, 5.28, 50.87], [-0.1, 4.22, 48.9], [-8.76, 1.94, 48.97], [-0.13, 0.84, 46.95], [-8.74, 5.29, 46.95], [-0.08, 4.25, 44.97], [-8.74, 1.97, 44.97], [-0.13, 0.84, 42.99], [-8.74, 5.29, 42.98], [-0.08, 4.25, 41.0], [-8.74, 1.97, 41.0], [-0.13, 0.84, 39.02], [-8.74, 5.29, 39.02], [-0.08, 4.25, 37.03], [-8.74, 1.97, 37.04], [-0.16, 0.83, 35.07], [-8.72, 5.29, 35.08], [-9.33, 4.16, 33.11], [-8.75, 1.85, 33.06], [-0.47, 0.51, 31.26], [-8.65, 5.19, 31.07], [-6.6, 1.67, 52.44], [-5.72, 6.24, 53.2], [-6.41, 5.27, 51.04], [-5.61, 3.07, 50.87], [-6.37, 2.0, 48.9], [-5.63, 6.37, 48.97], [-6.4, 5.27, 46.95], [-5.6, 3.08, 46.95], [-6.35, 2.03, 44.97], [-5.61, 6.4, 44.97], [-6.4, 5.27, 42.99], [-5.6, 3.08, 42.98], [-6.35, 2.03, 41.0], [-5.61, 6.4, 41.0], [-6.4, 5.27, 39.02], [-5.6, 3.08, 39.02], [-6.35, 2.03, 37.03], [-5.61, 6.4, 37.04], [-6.41, 5.32, 35.01], [-5.61, 3.12, 35.1], [-6.31, 1.97, 33.19], [-5.7, 6.32, 32.87], [-6.66, 6.66, 30.5], [-5.34, 3.08, 31.3], [-3.47, 6.11, 52.44], [-2.59, 4.03, 53.2], [-3.27, 3.06, 51.04], [-2.48, 0.85, 50.87], [-3.23, 6.44, 48.9], [-2.5, 4.15, 48.97], [-3.27, 3.06, 46.95], [-2.47, 0.86, 46.95], [-3.22, 6.46, 44.97], [-2.48, 4.19, 44.97], [-3.27, 3.06, 42.99], [-2.47, 0.86, 42.98], [-3.22, 6.46, 41.0], [-2.48, 4.19, 41.0], [-3.27, 3.06, 39.02], [-2.47, 0.86, 39.02], [-3.22, 6.46, 37.03], [-2.48, 4.19, 37.04], [-3.27, 3.05, 35.06], [-2.51, 0.86, 35.02], [-3.32, 6.45, 33.04], [-2.34, 4.25, 33.18], [-3.0, 3.72, 30.97], [-2.69, 0.14, 30.69]], "largest_force_eV_per_A": 0.039}, "notes_on_the_results": {"warnings": ["Alone, the slab of RuSi has states deep in its gap, as a face that isn't fully reconstructed does. Its bare levels, the dipole and the work may therefore be far from a real surface's, and so may the line-up where the crystals hardly bond.", "The joined cell has next to no gap in r²SCAN, so the offsets depend on how the states there are filled.", "The joined cell has rearranged, moving an atom of Ga in Ga₂AsP by 1.5 Å, and another search could end elsewhere."]}, "run_times": ["structure search with the learned potential PET-MAD and D3 (184 atoms): 393 s on 16 vCPUs (AMD EPYC).", "r²SCAN+rVV10 potentials and edges of a bulk crystal in our DFT code, 2 runs (4 to 8 atoms): 6 to 7 s each on 16 vCPUs (AMD EPYC, Intel Xeon).", "HSE06 band edges of a bulk crystal in our DFT code, 2 runs (4 to 8 atoms): 6 to 9 s each on 16 vCPUs (AMD EPYC).", "r²SCAN+rVV10 relaxation of a slab in our DFT code, 5 runs (72 to 184 atoms): 62 to 3,204 s each on 16 vCPUs (AMD EPYC, Intel Xeon).", "r²SCAN+rVV10 single point of a slab in our DFT code, 5 runs (72 to 184 atoms): 52 to 558 s each on 16 vCPUs (AMD EPYC, Intel Xeon)."]}